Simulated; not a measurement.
{"interface": "coincidence interface of tetragonal MoSi2(110) with Si-terminated 3C-SiC(111)", "series": ["Clean interfaces of tetragonal MoSi2(110) with liners and caps", "Clean interfaces of conductors with Si-terminated 3C-SiC(111)"], "method": "Plane-wave PAW r²SCAN in our DFT code, at 0 K, with a smooth cutoff centred on 450 eV. The cell is a superlattice of 144 atoms and 71 Å², with no vacuum. The wire, MoSi2, has its own lattice, and its partner is strained to fit. The atoms and the period were relaxed with 3×3 k-points in the plane and 0.25 eV of Gaussian smearing. The works are from single points with 5×5 k-points and 0.2 eV, extrapolated to no smearing, each with a search for lower electronic states, magnetic ones included. The superlattice's k-points are staggered along z on purpose, for which our DFT code can warn of an asymmetric mesh. A parted cell has 13 Å of vacuum and a dipole correction, and was shaken and relaxed, with the atoms at the superlattice's second interface held. No reconstruction of a bare face was searched for. r²SCAN+rVV10, PBEsol and RPBE are single points on those structures, scaled to their own volumes of MoSi2.", "search": "The learned potentials PET-MAD-XS and PET-MAD proposed forms of a slab, in three independent searches. They made 84 relaxations and 176 short anneals, over translations of one crystal and over the number of MoSi2 formula units at the interface. DFT's low forms then had 16 anneals of 20 ps on another learned potential. The orientation and the partner's termination were chosen, and not searched. The interface was kept sharp, so mixing and reaction weren't tried. The wire's termination was chosen too, and it kept its formula, though a real interface may be richer in one of its elements. r²SCAN relaxed 14 of the forms. The lowest (on the finer mesh, where several were close), or a more symmetric one within 0.03 eV of it, was closed into the superlattice, whose second interface is as cut. That was relaxed again when shaken. Nothing there was over 0.05 eV lower.", "known_errors": "On the same structures of nine interfaces with small repeats and no magnetic metal, two of them with compound wires, VASP's r²SCAN (with rVV10 for one), on other k-points, gave works of separation within 0.05 J/m², and within 1.4%, of our DFT code's. In 12 interfaces with elemental wires that were drawn at random, and in five on SiO2, further anneals of twice the length, from another seed, found no form over 0.05 eV lower. No conductor's thickness was tested. A real liner is often amorphous, off its formula, oxidised or mixed with the wire, and a small cell has no widely spaced misfit dislocations.", "lab_check": "This sort missed its lab check, of works of adhesion. Differences between pairs were off by 1.35 J/m², or 143% of their measured size. Ours was the weakest of the one to three interfaces that we calculated for a pair. Those are at 0 K, and their bare faces can be far more reactive than real ones, while most measurements were made hot.", "works": {"about": "The work of adhesion parts the two materials, and leaves a perfect face of MoSi2. It's also the work of separation. The last work parts the wire itself, and leaves its 12 nearest atoms in the cell on the partner, in the nearest minimum.", "work_of_adhesion_J_m2": {"r²SCAN": 3.28, "r²SCAN+rVV10": 3.77, "PBEsol": 3.77, "RPBE": 2.97}, "work_of_parting_within_the_wire_J_m2": {"r²SCAN": 4.05, "r²SCAN+rVV10": 4.6, "PBEsol": 4.42, "RPBE": 3.56}, "weaker_cut_by_the_works_of_separation_and_of_parting": {"between the materials": ["r²SCAN", "r²SCAN+rVV10", "PBEsol", "RPBE"]}}, "r²SCAN": {"surface_cells_of_wire_and_partner": [4, 9], "angle_between_their_shortest_lattice_vectors_deg": 0.1, "wire_strain_percent": 0, "partner_principal_strains_percent": [-2.0, -2.3], "wire_thickness_A": 13.5, "partner_thickness_A": 10.5, "wire_atoms_in_a_full_layer": 12, "wire_atoms_added_at_the_interface": 0, "wires_outer_layers": [{"atoms": 12, "spacing_from_the_partners_first_layer_A": 2.42}], "pairs_across_the_interface": {"Mo-C": {"shortest_A": 3.04}, "Mo-Si": {"shortest_A": 2.52, "within_3.18_A": {"pairs_per_nm2": 9.9, "mean_A": 2.78}}, "Si-C": {"shortest_A": 3.09}, "Si-Si": {"shortest_A": 2.34, "within_2.66_A": {"pairs_per_nm2": 2.8, "mean_A": 2.4}}}, "layers": {"the wire's first layer": {"Mo": {"atoms": 4, "bader_charge_e": 0.14, "range_of_heights_A": 0.33}, "Si": {"atoms": 8, "bader_charge_e": -0.1, "range_of_heights_A": 0.23}}, "the partner's first layer": {"Si": {"atoms": 9, "bader_charge_e": 2.18, "range_of_heights_A": 0.21}}, "the wire's middle": {"Mo": {"atoms": 8, "bader_charge_e": 0.17}, "Si": {"atoms": 16, "bader_charge_e": -0.08}}, "the partner's middle": {"C": {"atoms": 18, "bader_charge_e": -2.92}, "Si": {"atoms": 18, "bader_charge_e": 2.92}}}, "work_functions_of_the_bare_faces_eV": {"wire": 4.09}, "sum_of_the_sizes_of_the_atoms_moments_muB": {"joined": 0.0, "parted between the materials": 8.7, "parted within the wire": 0.8}, "with_more_or_fewer_of_the_wires_atoms": {"about": "These are on the relaxations' mesh, with atoms taken from or given to bulk MoSi2. The search's slabs have only about 8 Å of the wire, with a free face, and could slide and rebuild.", "lowest_slab_found_by_atoms_added_eV": {"-3": 3.0, "0": 0.0, "+3": 5.59, "+9": 2.01, "+12": 0.02, "+15": 4.64}}}, "structure": {"about": "The superlattice's repeat, relaxed in r²SCAN, in Å. The interface is at z = 12.02, with the wire below it, and x is the wire's [-111].", "cell": [[9.035, 0.0, 0.0], [4.496, 7.837, 0.0], [-0.496, 0.055, 24.047]], "atoms": ["Si 2.206 0.953 1.708", "Si 4.483 7.504 1.714", "Si 8.989 7.511 1.738", "Si 2.235 3.573 1.739", "Si 4.436 4.882 1.772", "Si 6.725 0.932 1.773", "Mo 4.471 2.265 1.780", "Mo 11.249 6.190 1.808", "Mo 6.727 6.188 1.811", "Mo 8.997 2.269 1.811", "Si 8.988 4.880 1.827", "Si 6.739 3.578 1.831", "Si 3.357 1.620 4.018", "Si 5.586 2.911 4.030", "Si 10.136 5.546 4.032", "Si 7.843 6.836 4.034", "Si 5.609 5.542 4.034", "Si 7.883 1.622 4.036", "Si 10.114 2.915 4.037", "Si 12.364 6.836 4.038", "Mo 5.611 0.312 4.042", "Mo 3.342 4.225 4.045", "Mo 1.095 0.310 4.046", "Mo 7.862 4.229 4.070", "Mo 4.479 2.268 6.285", "Si 8.991 7.497 6.289", "Si 2.204 0.955 6.292", "Mo 11.241 6.189 6.294", "Si 6.737 0.960 6.296", "Si 4.456 4.875 6.300", "Si 4.473 7.497 6.302", "Si 2.221 3.581 6.306", "Mo 6.726 6.185 6.310", "Mo 8.996 2.271 6.313", "Si 6.751 3.585 6.314", "Si 8.982 4.875 6.326", "Si 3.342 1.616 8.511", "Mo 5.622 0.312 8.517", "Mo 3.328 4.228 8.530", "Si 5.614 2.931 8.539", "Si 7.850 6.834 8.567", "Mo 1.081 0.307 8.569", "Si 5.610 5.546 8.576", "Si 12.363 6.833 8.586", "Si 7.892 1.625 8.587", "Si 10.133 5.541 8.611", "Mo 7.877 4.224 8.614", "Si 10.102 2.903 8.636", "Mo 4.479 2.293 10.619", "Si 6.684 0.955 10.752", "Si 8.996 7.527 10.755", "Si 4.470 4.880 10.756", "Mo 11.257 6.192 10.757", "Si 2.271 0.947 10.761", "Mo 6.718 6.205 10.792", "Si 2.264 3.574 10.869", "Si 6.698 3.580 10.879", "Si 4.480 7.444 10.902", "Mo 9.018 2.222 10.946", "Si 8.996 4.916 10.979", "Si 4.458 2.575 13.121", "Si 2.915 5.240 13.194", "Si 10.491 7.784 13.197", "Si 7.398 7.745 13.199", "Si 6.013 5.265 13.219", "Si 1.419 2.625 13.255", "Si 7.494 2.655 13.277", "Si 8.969 5.173 13.301", "Si 4.457 7.853 13.330", "C 4.464 4.347 13.798", "C 2.937 1.698 13.806", "C 5.986 1.718 13.831", "C 8.959 6.946 13.848", "C 11.988 6.967 13.921", "C 10.489 4.343 13.936", "C 8.975 1.755 13.952", "C 7.462 4.359 13.971", "C 5.927 6.967 13.980", "Si 2.948 1.721 15.723", "Si 4.462 4.348 15.729", "Si 5.979 1.732 15.752", "Si 8.959 6.955 15.764", "Si 10.480 4.339 15.799", "Si 11.983 6.961 15.807", "Si 7.463 4.348 15.826", "Si 5.947 6.962 15.834", "Si 8.979 1.748 15.839", "C 4.460 0.864 16.374", "C 2.962 3.459 16.381", "C 10.464 6.087 16.409", "C 5.956 3.469 16.424", "C 4.448 6.075 16.433", "C 1.460 0.874 16.434", "C 7.474 0.868 16.437", "C 7.463 6.088 16.451", "C 8.970 3.485 16.468", "Si 4.462 0.863 18.273", "Si 2.956 3.468 18.276", "Si 10.461 6.083 18.295", "Si 1.461 0.871 18.310", "Si 4.451 6.082 18.315", "Si 7.478 0.866 18.321", "Si 5.961 3.473 18.334", "Si 7.459 6.076 18.343", "Si 8.960 3.480 18.354", "C 2.938 5.207 18.897", "C 10.459 7.827 18.899", "C 4.456 2.598 18.934", "C 7.459 7.821 18.936", "C 1.443 2.612 18.941", "C 4.462 7.836 18.944", "C 8.974 5.222 18.994", "C 5.941 5.218 18.999", "C 7.463 2.588 19.006", "Si 2.939 5.212 20.770", "Si 10.461 7.825 20.773", "Si 7.480 7.832 20.814", "Si 1.462 2.623 20.817", "Si 4.448 2.596 20.824", "Si 4.480 7.847 20.835", "Si 8.965 5.215 20.911", "Si 5.952 5.205 20.933", "Si 7.458 2.603 20.939", "C 11.989 6.964 21.324", "C 2.941 1.724 21.387", "C 7.455 4.339 21.492", "C 8.992 6.992 21.493", "C 10.521 4.354 21.494", "C 4.384 4.330 21.497", "C 5.919 1.680 21.503", "C 5.980 6.989 21.563", "C 9.020 1.738 21.565", "Si 11.907 6.914 23.203", "Si 2.877 1.684 23.277", "Si 7.320 6.858 23.499", "Si 9.576 2.962 23.502", "Mo 2.838 4.301 23.549", "Mo 5.127 0.347 23.550", "Mo 0.604 0.367 23.583", "Si 5.136 2.990 23.623", "Si 5.071 5.556 23.643", "Si 7.329 1.659 23.645", "Si 9.638 5.598 23.667", "Mo 7.377 4.290 23.733"]}, "run_times": ["search for the interface's forms with the learned potentials PET-MAD-XS and PET-MAD, 3 runs (120 atoms): 747 to 1,233 s each on 16 vCPUs (AMD EPYC).", "r²SCAN relaxation of a bulk crystal, in our DFT code, 2 runs (6 to 8 atoms): 9 to 17 s each on 8 vCPUs (AMD EPYC).", "r²SCAN relaxation, in our DFT code, 18 runs (117 to 144 atoms): 9 to 24 s each on one H200.", "r²SCAN relaxation, in our DFT code, 2 runs (123 to 144 atoms): 14 to 17 s each on one H100.", "anneals by molecular dynamics, and relaxations with a learned potential, and not DFT, 4 runs (120 to 132 atoms): 332 to 509 s each on one shared H100.", "r²SCAN single point, in our DFT code, 6 runs (120 to 144 atoms): 8 to 122 s each on one H200.", "r²SCAN single point, in our DFT code, 2 runs (120 to 144 atoms): 9 to 27 s each on one H100.", "search for the second interface's translation with the learned potential PET-MAD (144 atoms): 96 s on 8 vCPUs (AMD EPYC).", "r²SCAN+rVV10 relaxation of a bulk crystal, in our DFT code (6 atoms): 21 s on 8 vCPUs (AMD EPYC).", "r²SCAN+rVV10 single point, in our DFT code, 3 runs (144 atoms): 27 to 66 s each on one H200.", "PBEsol relaxation of a bulk crystal, in our DFT code (6 atoms): 20 s on 8 vCPUs (AMD EPYC).", "PBEsol single point, in our DFT code, 3 runs (144 atoms): 18 to 43 s each on one H200.", "RPBE relaxation of a bulk crystal, in our DFT code (6 atoms): 16 s on 8 vCPUs (AMD EPYC).", "RPBE single point, in our DFT code, 3 runs (144 atoms): 20 to 43 s each on one H200."]}